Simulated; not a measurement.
{"formula": "V7Se12", "space_group": "C2/m", "property": "Bader charges", "method": {"name": "r²SCAN+rVV10, with Bader's analysis of the density", "program": "our DFT code", "known_error": "In our tests on over 100 crystals, our DFT code's and VASP's mean charges of an element differed by 0.01 e in the median, and by about 0.3 e at most, in perchlorates, where our DFT code's match a calculation with all the electrons."}, "notes": ["Sites are numbered by element in the order of the structure's list, and are given only where an element's atoms differ by 0.05 e or more.", "A Bader charge is not an oxidation state: in a salt it's usually smaller, and in an alloy it also counts how the atoms share the space.", "Our own script averages the atoms' charges, and gives any maximum of the density on a bond between two like atoms of a non-metal or metalloid to those atoms.", "Electrons between the atoms, as in an electride, count as an atom's unless the density has a maximum there.", "The remaining notes are on the crystal's structure and ground state.", "Without a U, r²SCAN+rVV10 can turn an insulating sulfide or selenide with moments into a metal, as r²SCAN did GaV₄S₈ in our tests, though most such metals had no gap in HSE06 either.", "r²SCAN+rVV10 can give a metal moments that are too large, or that the real one lacks, and can choose the wrong order.", "r²SCAN's large moments on V made several metals' volumes over 5% too large in our tests."], "structure": {"cell": {"a": 5.869, "b": 10.186, "c": 12.669, "beta": 98.82}, "sites": [["V", "2a", 0, 0, 0], ["V", "4i", 0.0795, 0, 0.2499], ["V", "8j", 0.0823, 0.334, 0.25], ["Se", "4i", 0.2087, 0, 0.6259], ["Se", "4i", 0.2938, 0, 0.8755], ["Se", "8j", 0.2056, 0.1675, 0.125], ["Se", "8j", 0.212, 0.3346, 0.6266]], "relaxed_in": "r²SCAN+rVV10", "starting_structure": "a guess, made by putting other elements into a known structure and scaling its cell"}, "values": {"mean_charges_e": {"V": 1.33, "Se": -0.78}, "charges_of_unlike_sites_e": {"Se1": -0.69, "Se2": -0.86, "Se3": -0.87, "Se4": -0.69}, "mean_basin_volumes_Å3": {"V": 10.2, "Se": 25.2}}, "ground_state": {"method": "r²SCAN+rVV10", "program": "our DFT code", "energy_above_hull_meV_per_atom": 66, "magnetic_order": "antiferromagnetic"}, "run_times": {"this_property": ["Our DFT code, r²SCAN+rVV10 single point with Bader charges (38 atoms, 168 k-points, spin-polarised): 6.6 min on 16 vCPUs (AMD EPYC)."]}}